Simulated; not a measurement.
{"material": "Fm-3m BaO(100) on P-3m1 SrMg₂As₂(0001)", "family": "junctions of semiconductors and insulators", "design": {"substrate": "SrMg2As2", "film": "BaO", "fit": 1}, "method": "One abrupt interface between two stoichiometric slabs in vacuum, at 0 K, with the film strained to the substrate. Indices are on the axes of each space group's standard setting. Each crystal was relaxed beforehand in r²SCAN+rVV10 in VASP. The learned potential PET-MAD ranked its faces and endings, and with D3 chose the arrangement, and but for magnetic metals and some other magnets set the film's thinning and inner displacements and each slab's far face, which DFT holds as they are. r²SCAN+rVV10 in our DFT code (PAW, 480 eV, dipole correction) relaxed up to 6 Å on each side of the interface, and the same atoms of each slab alone, for up to three pairs of endings. The values are those of the pair with the highest work of separation less the cost of its two cuts, which is the potential's less what the bare slabs gain in DFT. Band edges are those of the unstrained bulk crystals in HSE06, plus any spin–orbit shift from r²SCAN in VASP, lined up by the atoms' potentials in each slab's middle, and followed to the interface along any field there.", "check_against_measurements": {"summary": "The valence offsets were compared with published measurements on 103 pairs, whatever face was measured, and the conduction offsets on 40, many of them derived from measured gaps. They were 0.91 and 0.93 eV off (root mean square). Half of the valence offsets were within 0.38 eV, but 19 missed by over 1 eV, and the worst by 3.9 eV. Sorted afterwards, those with a face that is said to be made neutral by a partly filled plane, or with a warning of a field, did no better than predicting no change, and those with a gap of over 6 eV were about 1.2 eV off. The work and the dipole are unchecked. About a fifth of the library was added after this comparison: most of its magnets, ordered alloys and semimetals, every crystal of over 24 atoms, and those with Pr, Nd or a noble gas.", "properties": {"valence offset": {"bar": "missed, with a mean error in a change of 0.92 eV, against a bar of 0.35 and 1.76 for predicting no change", "least_change_taken_as_resolved": "0.95 eV"}, "conduction offset": {"bar": "missed, with a mean error in a change of 0.70 eV, against a bar of 0.35 and 1.42 for predicting no change", "least_change_taken_as_resolved": "0.95 eV"}}}, "known_limit": "Our DFT code often warns that a k-mesh, which is shifted off Γ, lacks the crystal's symmetry. For 107 bulk crystals with that warning, the HSE06 gaps were within 0.1 eV of VASP's. Its effect on the slabs is untested.", "warnings": ["Nothing tests how far the two crystals would react in time, or whether this interface could be grown. Other faces, endings or oxygen contents can give very different values."], "caution": "Some of these results are doubtful; see the notes after them.", "substrate": {"formula": "SrMg2As2", "space_group": "P-3m1", "lattice_lengths_A": [4.402, 4.402, 7.389], "face": "(0001)", "cells_in_the_ending": 1, "outer_planes_before_relaxing": "Mg, As at 0.8 Å, Sr at 2.7 Å", "on_the_relaxed_bare_face": "each element's outermost atom lies at a depth of 0.0 Å for Mg, 0.6 Å for As and 2.6 Å for Sr", "hse06_gap_eV": 1.86, "r2scan_rvv10_gap_without_spin_orbit_coupling_eV": 1.7, "spin_orbit_coupling_included": true, "bare_ionisation_energy_eV": 4.18, "bare_electron_affinity_eV": 2.33}, "film": {"formula": "BaO", "space_group": "Fm-3m", "lattice_lengths_A": [5.516, 5.516, 5.516], "face": "(100)", "cells_in_the_ending": 1, "outer_planes_before_relaxing": "BaO, BaO at 2.8 Å", "on_the_relaxed_bare_face": "each element's outermost atom lies at a depth of 0.0 Å for Ba and 0.2 Å for O", "note": "The lattice lengths are the unstrained crystal's, and the bare levels the strained film's.", "hse06_gap_eV": 3.23, "r2scan_rvv10_gap_without_spin_orbit_coupling_eV": 2.27, "spin_orbit_coupling_included": true, "bare_ionisation_energy_eV": 3.9, "bare_electron_affinity_eV": 0.68}, "fit": "8 cells of BaO(100) on 7 of SrMg₂As₂(0001), with [01-1] along [1-100], in 117.5 Å² and 217 atoms; the film is strained by −1.2% and −2.3% in the plane and +1.5% along its normal", "values": {"valence_offset_eV": -2.07, "conduction_offset_eV": -0.7, "work_of_separation_J_per_m2": 1.0, "shortest_distance_across_A": 1.97, "interface_dipole_eV": -2.35, "alignment": "staggered (type II), with the lower conduction edge in BaO and the higher valence edge in SrMg₂As₂"}, "standard_errors": {}, "definitions": {"valence_offset_eV": "The film's valence edge less the substrate's.", "conduction_offset_eV": "The film's conduction edge less the substrate's.", "work_of_separation_J_per_m2": "The energy to part the interface into two relaxed slabs, with the film still strained.", "shortest_distance_across_A": "The shortest distance between an atom of the substrate and one of the film.", "interface_dipole_eV": "How far joining raises the film's levels against the substrate's, from where a common vacuum level puts them."}, "search": ["the learned potential PET-MAD, with D3's dispersion, relaxed 32 placings, and has a work of separation of 1.11 J/m² for this one", "SrMg₂As₂ ends, before relaxing and in one cell of its face, in Mg, As at 0.8 Å, Sr at 2.7 Å", "BaO ends, before relaxing and in one cell of its face, in BaO, BaO at 2.8 Å"], "other_endings": [], "bonding": "shortest distance across 1.97 Å (O–Mg, the film's atom first); contacts within 1.17 times their covalent radii and 0.7 Å of both atoms' shortest: O–Mg 5.1 per nm² at 1.97–2.07 Å, Ba–As 7.7 per nm² at 3.25–3.87 Å, Ba–Mg 1.7 per nm² at 3.37–3.76 Å", "structure": {"cell_A": [[0.0, 7.624, 0.0], [-15.407, -3.812, 0.0], [0.0, 0.0, 53.76]], "symbols": "Mg As Sr As Mg Mg As Sr As Mg Mg As Sr As Mg Mg As Sr As Mg Mg As Sr As Mg Mg As Sr As Mg Mg As Sr As Mg Mg As Sr As Mg Mg As Sr As Mg Mg As Sr As Mg Mg As Sr As Mg Mg As Sr As Mg Mg As Sr As Mg Mg As Sr As Mg Mg As Sr As Mg Mg As Sr As Mg Mg As Sr As Mg Mg As Sr As Mg Mg As Sr As Mg Mg As Sr As Mg Mg As Sr As Mg Ba O Ba O Ba O Ba O Ba O Ba O Ba O Ba O Ba O Ba O Ba O Ba O Ba O Ba O Ba O Ba O Ba O Ba O Ba O Ba O Ba O Ba O Ba O Ba O Ba O Ba O Ba O Ba O Ba O Ba O Ba O Ba O Ba O Ba O Ba O Ba O Ba O Ba O Ba O Ba O Ba O Ba O Ba O Ba O Ba O Ba O Ba O Ba O Ba O Ba O Ba O Ba O Ba O Ba O Ba O Ba O", "substrate_atoms": 105, "positions_from_the_learned_potential_A": [[-11.01, 1.27, 7.21], [-13.21, 2.54, 7.8], [-13.2, 0.0, 9.81], [-11.0, 1.27, 11.73], [-13.21, 2.54, 12.54], [-11.0, 1.27, 14.43], [-13.21, 2.54, 15.24], [-13.21, 0.0, 17.18], [-11.0, 1.27, 19.12], [-13.21, 2.54, 19.92], [-11.0, 1.27, 21.82], [-13.2, 2.55, 22.62], [-13.2, 0.03, 24.51], [-10.88, 1.3, 26.52], [-12.7, 2.73, 27.58], [-6.61, 1.27, 7.21], [-8.81, 2.54, 7.8], [-8.8, 0.0, 9.81], [-6.6, 1.27, 11.73], [-8.8, 2.54, 12.54], [-6.6, 1.27, 14.43], [-8.8, 2.54, 15.24], [-8.8, 0.0, 17.18], [-6.6, 1.27, 19.12], [-8.8, 2.54, 19.92], [-6.6, 1.27, 21.82], [-8.83, 2.54, 22.61], [-8.89, 0.0, 24.56], [-6.57, 1.23, 26.41], [-8.57, 2.62, 27.4], [-8.81, 5.09, 7.21], [-11.01, -1.27, 7.8], [-11.0, 3.82, 9.81], [-8.8, 5.08, 11.73], [-11.0, -1.27, 12.54], [-8.8, 5.08, 14.43], [-11.0, -1.27, 15.24], [-11.0, 3.81, 17.18], [-8.8, 5.08, 19.12], [-11.0, -1.27, 19.92], [-8.8, 5.08, 21.82], [-11.02, -1.28, 22.62], [-11.01, 3.86, 24.63], [-8.86, 5.06, 26.47], [-12.1, -0.73, 27.62], [-2.21, 1.27, 7.21], [-4.4, 2.54, 7.8], [-4.4, 0.0, 9.81], [-2.2, 1.27, 11.73], [-4.4, 2.54, 12.54], [-2.2, 1.27, 14.43], [-4.4, 2.54, 15.24], [-4.4, 0.0, 17.18], [-2.2, 1.27, 19.12], [-4.4, 2.54, 19.92], [-2.2, 1.27, 21.82], [-4.38, 2.53, 22.62], [-4.29, -0.01, 24.59], [-2.23, 1.3, 26.55], [-4.52, 2.59, 27.38], [-4.41, 5.09, 7.21], [-6.61, -1.27, 7.8], [-6.6, 3.82, 9.81], [-4.4, 5.08, 11.73], [-6.6, -1.27, 12.54], [-4.4, 5.08, 14.43], [-6.6, -1.27, 15.24], [-6.6, 3.81, 17.18], [-4.4, 5.08, 19.12], [-6.6, -1.27, 19.92], [-4.4, 5.08, 21.82], [-6.6, -1.27, 22.64], [-6.61, 3.72, 24.49], [-4.45, 5.02, 26.42], [-6.65, -1.31, 26.61], [-13.21, -2.54, 7.21], [-0.0, 2.54, 7.8], [-15.41, -3.81, 9.81], [-13.21, -2.54, 11.73], [-0.0, 2.54, 12.54], [-13.21, -2.54, 14.43], [-0.0, 2.54, 15.24], [0.0, 0.0, 17.18], [-13.21, -2.54, 19.12], [-0.0, 2.54, 19.92], [-13.21, -2.54, 21.82], [-15.41, -1.26, 22.63], [-0.01, 0.01, 24.47], [-13.54, -2.59, 26.62], [-0.34, 2.74, 27.56], [-0.0, 5.09, 7.21], [-2.2, 6.36, 7.8], [-2.2, 3.82, 9.81], [-0.0, 5.08, 11.73], [-2.2, 6.35, 12.54], [-0.0, 5.08, 14.43], [-2.2, 6.35, 15.24], [-2.2, 3.81, 17.18], [-0.0, 5.08, 19.12], [-2.2, 6.35, 19.92], [-0.0, 5.08, 21.82], [-2.19, 6.35, 22.61], [-2.19, 3.87, 24.64], [-15.09, 1.27, 26.58], [-0.61, 7.16, 27.68], [-14.17, -2.84, 46.55], [-0.69, 6.68, 46.39], [-0.69, 6.69, 43.77], [-14.17, -2.83, 43.83], [-14.17, -2.84, 40.96], [-0.69, 6.69, 40.96], [-0.69, 6.69, 38.16], [-14.17, -2.84, 38.16], [-14.17, -2.84, 35.36], [-0.69, 6.69, 35.36], [-0.75, 6.71, 32.58], [-14.14, -2.82, 32.6], [-14.34, 1.03, 29.9], [-0.68, 6.9, 29.63], [-14.17, 0.97, 46.55], [-0.69, 2.87, 46.39], [-0.69, 2.88, 43.77], [-14.17, 0.98, 43.83], [-14.17, 0.97, 40.96], [-0.69, 2.88, 40.96], [-0.69, 2.88, 38.16], [-14.17, 0.97, 38.16], [-14.17, 0.97, 35.36], [-0.69, 2.88, 35.36], [-0.72, 2.91, 32.59], [-14.18, 0.97, 32.54], [-14.0, -2.74, 29.97], [-0.57, 2.82, 29.56], [-2.61, 0.97, 46.55], [-4.54, -0.94, 46.39], [-4.54, -0.93, 43.77], [-2.62, 0.98, 43.83], [-2.61, 0.97, 40.96], [-4.54, -0.93, 40.96], [-4.54, -0.93, 38.16], [-2.61, 0.97, 38.16], [-2.61, 0.97, 35.36], [-4.54, -0.93, 35.36], [-4.54, -0.98, 32.58], [-2.59, 1.0, 32.58], [-2.78, 4.96, 29.28], [-4.53, -0.99, 30.06], [-2.61, 4.78, 46.55], [-4.54, 2.87, 46.39], [-4.54, 2.88, 43.77], [-2.62, 4.79, 43.83], [-2.61, 4.78, 40.96], [-4.54, 2.88, 40.96], [-4.54, 2.88, 38.16], [-2.61, 4.78, 38.16], [-2.61, 4.78, 35.36], [-4.54, 2.88, 35.36], [-4.55, 2.89, 32.55], [-2.56, 4.77, 32.52], [-2.67, 1.05, 29.85], [-4.54, 2.83, 29.41], [-6.46, 0.97, 46.55], [-8.39, -0.94, 46.39], [-8.39, -0.93, 43.77], [-6.47, 0.98, 43.83], [-6.46, 0.97, 40.96], [-8.39, -0.93, 40.96], [-8.39, -0.93, 38.16], [-6.46, 0.97, 38.16], [-6.46, 0.97, 35.36], [-8.39, -0.93, 35.36], [-8.35, -0.98, 32.6], [-6.47, 1.04, 32.53], [-6.46, 4.74, 29.61], [-8.38, -0.98, 30.09], [-6.46, 4.78, 46.55], [-8.39, 2.87, 46.39], [-8.39, 2.88, 43.77], [-6.47, 4.79, 43.83], [-6.46, 4.78, 40.96], [-8.39, 2.88, 40.96], [-8.39, 2.88, 38.16], [-6.46, 4.78, 38.16], [-6.46, 4.78, 35.36], [-8.39, 2.88, 35.36], [-8.38, 2.87, 32.57], [-6.47, 4.69, 32.48], [-6.48, 0.81, 29.74], [-8.43, 2.79, 29.43], [-10.32, 0.97, 46.55], [-12.25, -0.94, 46.39], [-12.24, -0.93, 43.77], [-10.32, 0.98, 43.83], [-10.32, 0.97, 40.96], [-12.24, -0.93, 40.96], [-12.24, -0.93, 38.16], [-10.32, 0.97, 38.16], [-10.32, 0.97, 35.36], [-12.24, -0.93, 35.36], [-12.19, -0.92, 32.63], [-10.36, 1.0, 32.58], [-10.16, 4.85, 29.55], [-12.16, -0.83, 29.57], [-10.32, 4.78, 46.55], [-12.25, 2.87, 46.39], [-12.24, 2.88, 43.77], [-10.32, 4.79, 43.83], [-10.32, 4.78, 40.96], [-12.24, 2.88, 40.96], [-12.24, 2.88, 38.16], [-10.32, 4.78, 38.16], [-10.32, 4.78, 35.36], [-12.24, 2.88, 35.36], [-12.24, 2.89, 32.6], [-10.37, 4.75, 32.45], [-10.28, 0.99, 29.86], [-12.43, 2.81, 29.57]], "relaxed_positions_A": [[-11.01, 1.27, 7.21], [-13.21, 2.54, 7.8], [-13.2, 0.0, 9.81], [-11.0, 1.27, 11.73], [-13.21, 2.54, 12.54], [-11.0, 1.27, 14.43], [-13.21, 2.54, 15.24], [-13.21, 0.0, 17.18], [-11.0, 1.27, 19.12], [-13.21, 2.54, 19.92], [-11.0, 1.27, 21.82], [-13.2, 2.55, 22.63], [-13.21, 0.04, 24.52], [-10.87, 1.3, 26.56], [-12.7, 2.72, 27.61], [-6.61, 1.27, 7.21], [-8.81, 2.54, 7.8], [-8.8, 0.0, 9.81], [-6.6, 1.27, 11.73], [-8.8, 2.54, 12.54], [-6.6, 1.27, 14.43], [-8.8, 2.54, 15.24], [-8.8, 0.0, 17.18], [-6.6, 1.27, 19.12], [-8.8, 2.54, 19.92], [-6.6, 1.27, 21.82], [-8.83, 2.54, 22.62], [-8.9, 0.01, 24.56], [-6.57, 1.24, 26.43], [-8.57, 2.61, 27.41], [-8.81, 5.09, 7.21], [-11.01, -1.27, 7.8], [-11.0, 3.82, 9.81], [-8.8, 5.08, 11.73], [-11.0, -1.27, 12.54], [-8.8, 5.08, 14.43], [-11.0, -1.27, 15.24], [-11.0, 3.81, 17.18], [-8.8, 5.08, 19.12], [-11.0, -1.27, 19.92], [-8.8, 5.08, 21.82], [-11.02, -1.28, 22.63], [-11.0, 3.86, 24.64], [-8.84, 5.06, 26.51], [-12.14, -0.71, 27.65], [-2.21, 1.27, 7.21], [-4.4, 2.54, 7.8], [-4.4, 0.0, 9.81], [-2.2, 1.27, 11.73], [-4.4, 2.54, 12.54], [-2.2, 1.27, 14.43], [-4.4, 2.54, 15.24], [-4.4, 0.0, 17.18], [-2.2, 1.27, 19.12], [-4.4, 2.54, 19.92], [-2.2, 1.27, 21.82], [-4.38, 2.54, 22.62], [-4.28, -0.0, 24.59], [-2.24, 1.3, 26.59], [-4.52, 2.59, 27.39], [-4.41, 5.09, 7.21], [-6.61, -1.27, 7.8], [-6.6, 3.82, 9.81], [-4.4, 5.08, 11.73], [-6.6, -1.27, 12.54], [-4.4, 5.08, 14.43], [-6.6, -1.27, 15.24], [-6.6, 3.81, 17.18], [-4.4, 5.08, 19.12], [-6.6, -1.27, 19.92], [-4.4, 5.08, 21.82], [-6.6, -1.27, 22.65], [-6.61, 3.72, 24.49], [-4.47, 5.03, 26.45], [-6.65, -1.3, 26.58], [-13.21, -2.54, 7.21], [-0.0, 2.54, 7.8], [-15.41, -3.81, 9.81], [-13.21, -2.54, 11.73], [0.0, 2.54, 12.54], [-13.21, -2.54, 14.43], [0.0, 2.54, 15.24], [0.0, 0.0, 17.18], [-13.21, -2.54, 19.12], [0.0, 2.54, 19.92], [-13.21, -2.54, 21.82], [-15.41, -1.26, 22.64], [-0.01, 0.01, 24.47], [-13.55, -2.59, 26.67], [-0.33, 2.74, 27.58], [-0.0, 5.09, 7.21], [-2.2, 6.36, 7.8], [-2.2, 3.82, 9.81], [0.0, 5.08, 11.73], [-2.2, 6.35, 12.54], [0.0, 5.08, 14.43], [-2.2, 6.35, 15.24], [-2.2, 3.81, 17.18], [0.0, 5.08, 19.12], [-2.2, 6.35, 19.92], [0.0, 5.08, 21.82], [-2.19, 6.35, 22.62], [-2.2, 3.87, 24.65], [-15.11, 1.28, 26.63], [-0.57, 7.2, 27.7], [-14.16, -2.84, 46.57], [-0.69, 6.68, 46.41], [-0.68, 6.69, 43.79], [-14.17, -2.84, 43.85], [-14.16, -2.84, 40.98], [-0.68, 6.69, 40.98], [-0.68, 6.69, 38.18], [-14.16, -2.84, 38.18], [-14.16, -2.84, 35.38], [-0.68, 6.69, 35.38], [-0.76, 6.7, 32.58], [-14.15, -2.83, 32.66], [-14.33, 1.02, 29.93], [-0.66, 6.92, 29.66], [-14.16, 0.97, 46.57], [-0.69, 2.87, 46.41], [-0.68, 2.88, 43.79], [-14.17, 0.97, 43.85], [-14.16, 0.97, 40.98], [-0.68, 2.87, 40.98], [-0.68, 2.87, 38.18], [-14.16, 0.97, 38.18], [-14.16, 0.97, 35.38], [-0.68, 2.87, 35.38], [-0.73, 2.9, 32.59], [-14.17, 0.96, 32.59], [-14.0, -2.75, 30.01], [-0.57, 2.82, 29.6], [-2.61, 0.97, 46.57], [-4.54, -0.94, 46.41], [-4.53, -0.93, 43.79], [-2.61, 0.97, 43.85], [-2.61, 0.97, 40.98], [-4.54, -0.94, 40.98], [-4.54, -0.94, 38.18], [-2.61, 0.97, 38.18], [-2.61, 0.97, 35.38], [-4.54, -0.94, 35.38], [-4.55, -1.0, 32.6], [-2.58, 1.0, 32.62], [-2.75, 4.95, 29.21], [-4.5, -1.01, 30.1], [-2.61, 4.78, 46.57], [-4.54, 2.87, 46.41], [-4.53, 2.88, 43.79], [-2.61, 4.79, 43.85], [-2.61, 4.78, 40.98], [-4.54, 2.87, 40.98], [-4.54, 2.87, 38.18], [-2.61, 4.78, 38.18], [-2.61, 4.78, 35.38], [-4.54, 2.87, 35.38], [-4.54, 2.9, 32.52], [-2.56, 4.76, 32.65], [-2.68, 1.03, 29.86], [-4.56, 2.81, 29.44], [-6.46, 0.97, 46.57], [-8.39, -0.94, 46.41], [-8.38, -0.93, 43.79], [-6.46, 0.97, 43.85], [-6.46, 0.97, 40.98], [-8.39, -0.94, 40.98], [-8.39, -0.94, 38.18], [-6.46, 0.97, 38.18], [-6.46, 0.97, 35.38], [-8.39, -0.94, 35.38], [-8.34, -0.99, 32.62], [-6.46, 1.04, 32.57], [-6.46, 4.72, 29.54], [-8.39, -0.99, 30.14], [-6.46, 4.78, 46.57], [-8.39, 2.87, 46.41], [-8.38, 2.88, 43.79], [-6.46, 4.79, 43.85], [-6.46, 4.78, 40.98], [-8.39, 2.87, 40.98], [-8.39, 2.87, 38.18], [-6.46, 4.78, 38.18], [-6.46, 4.78, 35.38], [-8.39, 2.87, 35.38], [-8.37, 2.87, 32.54], [-6.47, 4.68, 32.58], [-6.46, 0.77, 29.72], [-8.41, 2.78, 29.46], [-10.31, 0.97, 46.57], [-12.24, -0.94, 46.41], [-12.24, -0.93, 43.79], [-10.32, 0.97, 43.85], [-10.31, 0.97, 40.98], [-12.24, -0.94, 40.98], [-12.24, -0.94, 38.18], [-10.31, 0.97, 38.18], [-10.31, 0.97, 35.38], [-12.24, -0.94, 35.38], [-12.18, -0.93, 32.63], [-10.35, 0.99, 32.63], [-10.16, 4.83, 29.53], [-12.17, -0.83, 29.61], [-10.31, 4.78, 46.57], [-12.24, 2.87, 46.41], [-12.24, 2.88, 43.79], [-10.32, 4.79, 43.85], [-10.31, 4.78, 40.98], [-12.24, 2.87, 40.98], [-12.24, 2.87, 38.18], [-10.31, 4.78, 38.18], [-10.31, 4.78, 35.38], [-12.24, 2.87, 35.38], [-12.22, 2.88, 32.6], [-10.37, 4.75, 32.53], [-10.26, 0.96, 29.86], [-12.42, 2.81, 29.62]], "largest_force_eV_per_A": 0.058}, "notes_on_the_results": {"warnings": ["The joined cell has rearranged, moving an atom of Mg in SrMg₂As₂ by 1.9 Å, and another search could end elsewhere."]}, "run_times": ["structure search with the learned potential PET-MAD and D3 (217 atoms): 352 s on 16 vCPUs (AMD EPYC).", "r²SCAN+rVV10 potentials and edges of a bulk crystal in our DFT code, 2 runs (2 to 5 atoms): 4 to 5 s each on 16 vCPUs (AMD EPYC).", "HSE06 band edges of a bulk crystal in our DFT code, 2 runs (2 to 5 atoms): 5 to 12 s each on 16 vCPUs (AMD EPYC).", "r²SCAN+rVV10 relaxation of a slab in our DFT code (217 atoms): 3,474 s on 16 vCPUs (Intel Xeon).", "r²SCAN+rVV10 single point of a slab in our DFT code, 3 runs (105 to 217 atoms): 134 to 1,159 s each on 16 vCPUs (AMD EPYC, Intel Xeon).", "r²SCAN+rVV10 relaxation of a slab in our DFT code, 2 runs (105 to 112 atoms): 87 to 148 s each on 16 vCPUs (AMD EPYC, Intel Xeon)."]}